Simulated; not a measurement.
{"series": "Adsorption of the hydrogen halides on fluorinated β-Ga₂O₃(010), with 2.9 terminal F and 8.7 bridging F per nm², beyond DFT", "what_changes": "the halogen", "about": "These values are gathered from the members' own records, and the series may have further members that aren't given here. A pair of members is compared in the methods that have both. The methods disagree on it if two put it in opposite orders, each by more than any stated margin, and it's otherwise too close to tell if one is within that margin. Signs are counted likewise. A percentage is null where the mean size is within the margin. Agreement between methods doesn't show that they're right.", "quantities": [{"quantity": "adsorption energy, in eV", "methods_and_checks": ["Plane-wave PAW DFT, with one adsorbate in a periodic slab's cell. A learned potential proposed the poses, r²SCAN+rVV10 relaxed the best, and the other functionals took its lowest structure, which they relaxed again on metals and left as it was elsewhere, so another form may be lower in them. Each value is for the lowest structure found in which the adsorbate stays whole, counted from the clean slab and the free adsorbate, and is negative for binding. A member that reacted in every start, or in effect in its lowest structure, is missing. Reactions weren't searched for and no barrier was calculated, so a member with no remark on a lower product may be only metastable too. Members can also differ in their cell, as each one's coverage shows, and unlike surfaces in their slab's thickness and in how fully they're ended. The methods beyond DFT are single points on r²SCAN+rVV10's structures. The RPA takes the whole slab and PBEsol's orbitals, and rSE adds renormalised single excitations. A CCSD(T)-corrected value is RPA+rSE's on the slab, or failing that r²SCAN+rVV10's, plus CCSD(T)'s difference from it on a capped cluster."], "members": [{"member": "HF", "note": "0.7 per nm²; F bonded to the surface's Ga at 1.95 Å, hydrogen-bonded; counted from a metastable form of the clean slab; in r²SCAN+rVV10 its class is unchecked against measurements; in RPA+rSE its class is unchecked against measurements", "RPA+rSE": -1.22, "RPA": -1.11, "r²SCAN+rVV10": -1.37, "rev-vdW-DF2": -1.13, "RPBE-D3": -0.88, "HSE06-D3": -1.18, "ωB97M-V": -1.22}, {"member": "HCl", "note": "0.7 per nm²; Cl bonded to the surface's Ga at 2.32 Å, hydrogen-bonded, with 1 Cl–H bond much stretched; counted from a metastable form of the clean slab; in r²SCAN+rVV10 its class is unchecked against measurements; its own record has a doubt; in RPA+rSE its class is unchecked against measurements", "RPA+rSE": -0.79, "RPA": -0.72, "r²SCAN+rVV10": -1.05, "rev-vdW-DF2": -0.88, "RPBE-D3": -0.67, "HSE06-D3": -0.96, "ωB97M-V": -0.87}], "agreement": {"margin": 0.05, "all methods": {"on_each_member's_sign": {"agree": 2, "disagree": 0}, "on_each_pair's_order": {"agree": 1, "disagree": 0}}, "RPA against RPA+rSE": {"on_each_member's_sign": {"agree": 2, "disagree": 0}, "on_each_pair's_order": {"agree": 1, "disagree": 0}, "mean_difference": 0.09, "mean_absolute_difference_as_percent_of_the_mean_size": 9.0, "mean_absolute_difference_in_changes_between_members_as_percent_of_their_mean_size": 9.3}, "r²SCAN+rVV10 against RPA+rSE": {"on_each_member's_sign": {"agree": 2, "disagree": 0}, "on_each_pair's_order": {"agree": 1, "disagree": 0}, "mean_difference": -0.205, "mean_absolute_difference_as_percent_of_the_mean_size": 20.4, "mean_absolute_difference_in_changes_between_members_as_percent_of_their_mean_size": 25.6}, "rev-vdW-DF2 against RPA+rSE": {"on_each_member's_sign": {"agree": 2, "disagree": 0}, "on_each_pair's_order": {"agree": 1, "disagree": 0}, "mean_difference": 0.0, "mean_absolute_difference_as_percent_of_the_mean_size": 9.0, "mean_absolute_difference_in_changes_between_members_as_percent_of_their_mean_size": 41.9}, "RPBE-D3 against RPA+rSE": {"on_each_member's_sign": {"agree": 2, "disagree": 0}, "on_each_pair's_order": {"agree": 1, "disagree": 0}, "mean_difference": 0.23, "mean_absolute_difference_as_percent_of_the_mean_size": 22.9, "mean_absolute_difference_in_changes_between_members_as_percent_of_their_mean_size": 51.2}, "HSE06-D3 against RPA+rSE": {"on_each_member's_sign": {"agree": 2, "disagree": 0}, "on_each_pair's_order": {"agree": 1, "disagree": 0}, "mean_difference": -0.065, "mean_absolute_difference_as_percent_of_the_mean_size": 10.4, "mean_absolute_difference_in_changes_between_members_as_percent_of_their_mean_size": 48.8}, "ωB97M-V against RPA+rSE": {"on_each_member's_sign": {"agree": 2, "disagree": 0}, "on_each_pair's_order": {"agree": 1, "disagree": 0}, "mean_difference": -0.04, "mean_absolute_difference_as_percent_of_the_mean_size": 4.0, "mean_absolute_difference_in_changes_between_members_as_percent_of_their_mean_size": 18.6}}}]}